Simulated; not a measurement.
{"formula": "YCuGa2", "space_group": "Cmcm", "property": "orbital make-up of the electronic states", "method": {"name": "r²SCAN, with Löwdin's projections of the states", "program": "our DFT code", "known_error": "In our tests on 61 crystals, our DFT code and VASP agreed within 0.05 eV on a centre and 1 point on a share nine times in ten, but another choice of orbitals often changes a share by 10 to 60% of itself, and typically moves a centre by 0.1 eV, or by 0.3 for an early metal's d and 0.7 for a metal's p."}, "notes": ["Our DFT code projects the states on free atoms' orbitals, made orthogonal by Löwdin's method, and our own script averages over energy, so counts and shares are approximate.", "A shell's centre is the mean energy of the middle 80% of its filled states, over all its element's atoms, and its marks are the means around their 10% and 90% points. Its count includes its share of the bonds, so a formally empty shell has one too.", "Energies are from the Fermi level, and states are counted down to −12 eV, or −17 for Y 4d, Ga 4s and Ga 4p. A shell may have gaps between its marks, so its centre is a mean and needn't be a level. Weight in a distant band can pull a mark far out, and the centre too.", "Densities of states are of both spins, and are converged to about 5%, except beside narrow peaks and in dips. Those at the Fermi level are averaged over about 0.1 eV, so beside a steep edge they take in its tail.", "The rest of the states lies in shells that aren't named, such as most elements' outer s, or in no orbital, as between the atoms. Most metals' empty p shells aren't projected on, so their neighbours' counts and shares take in part of that weight.", "The d shell of Y is wide enough to take in part of the neighbours' states, so its weight in the filled states and at the Fermi level can be too high."], "caution": "The crystal's structure or ground state is in some doubt; see the notes after the results.", "values": {"filled_shells": {"Y 4d": {"electrons_per_atom": 2.0, "centre_eV": -2.22, "lower_mark_eV": -6.7, "upper_mark_eV": -0.3}, "Cu 3d": {"electrons_per_atom": 9.7, "centre_eV": -3.54, "lower_mark_eV": -4.2, "upper_mark_eV": -2.7}, "Ga 4s": {"electrons_per_atom": 1.1, "centre_eV": -6.73, "lower_mark_eV": -9.3, "upper_mark_eV": -2.4}, "Ga 4p": {"electrons_per_atom": 2.4, "centre_eV": -2.83, "lower_mark_eV": -7.1, "upper_mark_eV": -0.5}}, "states_at_the_fermi_level_per_eV_per_atom": 0.43, "mean_states_per_eV_per_atom_in_ranges_from_the_fermi_level": {"−1.5 to 0 eV": 0.54, "−0.3 to 0 eV": 0.49, "0 to 0.3 eV": 0.4, "0 to 1.5 eV": 0.3}, "shares_at_the_fermi_level_percent": {"Ga 4p": 43, "Y 4d": 42, "Cu 3d": 7, "Ga 4s": 3, "the rest": 5}, "states_at_the_fermi_level_per_eV_per_atom_of_its_element": {"Y 4d": 0.72, "Cu 3d": 0.12, "Ga 4s": 0.025, "Ga 4p": 0.37}}, "structure": {"cell": {"a": 4.044, "b": 17.613, "c": 4.101}, "sites": [["Y", "4c", 0, 0.1074, 0.25], ["Cu", "4c", 0, 0.3291, 0.25], ["Ga", "4c", 0, 0.4631, 0.25], ["Ga", "4c", 0, 0.7495, 0.25]], "relaxed_in": "r²SCAN", "starting_structure": "a guess, made by putting other elements into another crystal's structure, and relaxing or resizing it with learned potentials"}, "ground_state": {"method": "r²SCAN", "program": "our DFT code", "energy_above_hull_meV_per_atom": 0, "magnetic_order": "none"}, "notes_on_the_results": {"notes": ["Within 1.5 eV of the Fermi level the density of states, per eV and atom and averaged over about 0.1 eV, is highest (0.60) at −1.15 eV. Within 1.5 eV of the Fermi level it is lowest (0.17) at +1.35 eV.", "The remaining notes are on the crystal's structure and ground state.", "Learned potentials relaxed some other structures of this formula and put them higher, and DFT didn't calculate them, so one may still be lower."]}, "run_times": {"this_property": ["Our DFT code, r²SCAN single point with density of states (8 atoms, 9×9×9 k-mesh, 4,624-point k-mesh for the density of states): 42 s on 16 vCPUs (AMD EPYC)."]}}